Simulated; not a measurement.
{"material": "P-3m1 CaI₂(0001) on C2/c LaNbO₄(010)", "family": "junctions of semiconductors and insulators", "design": {"substrate": "LaNbO4", "film": "CaI2", "fit": 1}, "method": "One abrupt interface between two stoichiometric slabs in vacuum, at 0 K, with the film strained to the substrate. Indices are on the axes of each space group's standard setting. Each crystal was relaxed beforehand in r²SCAN+rVV10 in VASP. The learned potential PET-MAD ranked its faces and endings, and with D3 chose the arrangement, and but for magnetic metals and some other magnets set the film's thinning and inner displacements and each slab's far face, which DFT holds as they are. r²SCAN+rVV10 in our DFT code (PAW, 480 eV, dipole correction) relaxed up to 6 Å on each side of the interface, and the same atoms of each slab alone, for up to three pairs of endings. The values are those of the pair with the highest work of separation less the cost of its two cuts, which is the potential's less what the bare slabs gain in DFT. Band edges are those of the unstrained bulk crystals in HSE06, plus any spin–orbit shift from r²SCAN in VASP, lined up by the atoms' potentials in each slab's middle, and followed to the interface along any field there.", "check_against_measurements": {"summary": "The valence offsets were compared with published measurements on 103 pairs, whatever face was measured, and the conduction offsets on 40, many of them derived from measured gaps. They were 0.91 and 0.93 eV off (root mean square). Half of the valence offsets were within 0.38 eV, but 19 missed by over 1 eV, and the worst by 3.9 eV. Sorted afterwards, those with a face that is said to be made neutral by a partly filled plane, or with a warning of a field, did no better than predicting no change, and those with a gap of over 6 eV were about 1.2 eV off. The work and the dipole are unchecked. About a fifth of the library was added after this comparison: most of its magnets, ordered alloys and semimetals, every crystal of over 24 atoms, and those with Pr, Nd or a noble gas.", "properties": {"valence offset": {"bar": "missed, with a mean error in a change of 0.92 eV, against a bar of 0.35 and 1.76 for predicting no change", "least_change_taken_as_resolved": "0.95 eV"}, "conduction offset": {"bar": "missed, with a mean error in a change of 0.70 eV, against a bar of 0.35 and 1.42 for predicting no change", "least_change_taken_as_resolved": "0.95 eV"}}}, "known_limit": "Our DFT code often warns that a k-mesh, which is shifted off Γ, lacks the crystal's symmetry. For 107 bulk crystals with that warning, the HSE06 gaps were within 0.1 eV of VASP's. Its effect on the slabs is untested.", "warnings": ["Nothing tests whether the two crystals would react, or whether this interface could be grown. Other faces, endings or oxygen contents can give very different values."], "substrate": {"formula": "LaNbO4", "space_group": "C2/c", "lattice_lengths_A": [7.321, 11.467, 5.193], "face": "(010)", "cells_in_the_ending": 1, "outer_planes_before_relaxing": "O₂, La at 0.9 Å, Nb at 1.2 Å, O₂ at 2.0 Å", "hse06_gap_eV": 5.26, "r2scan_rvv10_gap_without_spin_orbit_coupling_eV": 4.21, "spin_orbit_coupling_included": true, "bare_ionisation_energy_eV": 7.89, "bare_electron_affinity_eV": 2.63}, "film": {"formula": "CaI2", "space_group": "P-3m1", "lattice_lengths_A": [4.473, 4.473, 6.988], "face": "(0001)", "cells_in_the_ending": 1, "outer_planes_before_relaxing": "I, Ca at 1.8 Å", "note": "The lattice lengths are the unstrained crystal's, and the bare levels the strained film's.", "hse06_gap_eV": 4.28, "r2scan_rvv10_gap_without_spin_orbit_coupling_eV": 3.91, "spin_orbit_coupling_included": true, "bare_ionisation_energy_eV": 6.79, "bare_electron_affinity_eV": 2.51}, "fit": "5 cells of CaI₂(0001) on 3 of LaNbO₄(010), with [1-100] along [102], in 86.3 Å² and 189 atoms; the film is strained by +3.7% and −3.9% in the plane and +0.2% along its normal", "values": {"valence_offset_eV": 0.83, "conduction_offset_eV": -0.15, "work_of_separation_J_per_m2": 0.26, "shortest_distance_across_A": 3.35, "interface_dipole_eV": -0.27, "alignment": "straddling (type I), with the lower conduction edge in CaI₂ and the higher valence edge in CaI₂"}, "standard_errors": {}, "definitions": {"valence_offset_eV": "The film's valence edge less the substrate's.", "conduction_offset_eV": "The film's conduction edge less the substrate's.", "work_of_separation_J_per_m2": "The energy to part the interface into two relaxed slabs, with the film still strained.", "shortest_distance_across_A": "The shortest distance between an atom of the substrate and one of the film.", "interface_dipole_eV": "How far joining raises the film's levels against the substrate's, from where a common vacuum level puts them."}, "search": ["the learned potential PET-MAD, with D3's dispersion, relaxed 32 placings, and has a work of separation of 0.28 J/m² for this one", "LaNbO₄ ends, before relaxing and in one cell of its face, in O₂, La at 0.9 Å, Nb at 1.2 Å, O₂ at 2.0 Å", "CaI₂ ends, before relaxing and in one cell of its face, in I, Ca at 1.8 Å"], "other_endings": [], "bonding": "shortest distance across 3.35 Å (I–O, the film's atom first); contacts within 1.17 times their covalent radii and 0.7 Å of both atoms' shortest: I–La 3.5 per nm² at 3.89–4.01 Å", "structure": {"cell_A": [[5.601, 5.542, 0.0], [-9.977, 5.542, 0.0], [0.0, 0.0, 56.0]], "symbols": "O O La Nb O O O O Nb La O O O O La Nb O O O O Nb La O O O O La Nb O O O O Nb La O O O O La Nb O O O O Nb La O O O O La Nb O O O O Nb La O O O O La Nb O O O O Nb La O O O O La Nb O O O O Nb La O O O O La Nb O O O O Nb La O O O O La Nb O O O O Nb La O O O O La Nb O O O O Nb La O O O O La Nb O O O O Nb La O O O O La Nb O O O O Nb La O O I Ca I I Ca I I Ca I I Ca I I Ca I I Ca I I Ca I I Ca I I Ca I I Ca I I Ca I I Ca I I Ca I I Ca I I Ca I", "substrate_atoms": 144, "positions_from_the_learned_potential_A": [[-5.12, 4.47, 7.05], [-1.85, 6.63, 7.05], [-3.28, 8.32, 7.93], [-0.89, 5.55, 8.16], [-7.32, 4.28, 8.95], [0.36, 6.81, 8.96], [-2.32, 6.88, 9.77], [-4.24, 9.75, 9.77], [-8.68, 5.54, 10.52], [-0.68, 8.32, 10.85], [-4.67, 6.36, 11.69], [-7.5, 4.72, 11.7], [-2.11, 7.48, 12.73], [-4.46, 9.14, 12.73], [-0.89, 5.54, 13.6], [-3.28, 8.31, 13.9], [-4.42, 7.0, 14.72], [-2.15, 9.62, 14.72], [-5.15, 4.08, 15.46], [-1.82, 7.0, 15.46], [-0.69, 8.31, 16.28], [-8.68, 5.54, 16.58], [-1.86, 9.14, 17.44], [0.49, 7.48, 17.44], [-4.91, 4.71, 18.47], [-2.07, 6.37, 18.47], [-3.28, 8.31, 19.33], [-0.89, 5.54, 19.63], [-7.22, 4.23, 20.45], [0.24, 6.85, 20.45], [-2.35, 6.85, 21.19], [-4.21, 9.77, 21.19], [-8.68, 5.54, 22.01], [-0.69, 8.31, 22.31], [-4.66, 6.37, 23.18], [-7.5, 4.71, 23.18], [-2.1, 7.49, 24.22], [-4.46, 9.13, 24.21], [-0.89, 5.54, 25.06], [-3.28, 8.31, 25.39], [-4.46, 6.98, 26.14], [-2.11, 9.64, 26.14], [-5.02, 4.05, 26.91], [-1.94, 7.04, 26.95], [-0.68, 8.32, 27.7], [-8.67, 5.55, 28.02], [-1.59, 9.42, 28.82], [0.28, 7.27, 28.83], [-4.71, 10.01, 7.05], [-7.04, 6.63, 7.05], [1.5, 2.78, 7.93], [-6.08, 5.55, 8.16], [3.06, 4.28, 8.95], [-4.84, 6.81, 8.96], [-7.51, 6.88, 9.77], [0.54, 4.21, 9.77], [1.71, 5.54, 10.52], [-5.88, 8.32, 10.85], [0.11, 0.82, 11.69], [2.89, 4.72, 11.7], [-7.3, 7.48, 12.73], [0.33, 3.6, 12.73], [-6.08, 5.54, 13.6], [1.5, 2.77, 13.9], [0.37, 1.46, 14.72], [2.64, 4.08, 14.72], [-4.74, 9.62, 15.46], [-7.01, 7.0, 15.46], [-5.88, 8.31, 16.28], [1.71, 5.54, 16.58], [2.92, 3.6, 17.44], [-4.7, 7.48, 17.44], [-4.5, 10.25, 18.47], [-7.26, 6.37, 18.47], [1.5, 2.77, 19.33], [-6.08, 5.54, 19.63], [3.17, 4.23, 20.45], [-4.95, 6.85, 20.45], [-7.54, 6.85, 21.19], [0.57, 4.23, 21.19], [1.71, 5.54, 22.01], [-5.88, 8.31, 22.31], [0.12, 0.83, 23.18], [2.88, 4.71, 23.18], [-7.3, 7.49, 24.2], [0.32, 3.6, 24.21], [-6.08, 5.54, 25.06], [1.51, 2.77, 25.38], [0.32, 1.45, 26.14], [2.68, 4.09, 26.14], [-4.62, 9.58, 26.96], [-7.14, 7.03, 26.91], [-5.89, 8.3, 27.71], [1.71, 5.54, 28.02], [3.13, 3.82, 28.84], [-4.97, 7.2, 28.83], [0.07, 4.47, 7.05], [3.34, 6.63, 7.05], [-3.69, 2.78, 7.93], [4.3, 5.55, 8.16], [-2.13, 4.28, 8.95], [-0.05, 1.27, 8.96], [2.87, 6.88, 9.77], [-4.65, 4.21, 9.77], [-3.49, 5.54, 10.52], [-1.09, 2.77, 10.85], [0.52, 6.36, 11.69], [-2.31, 4.72, 11.7], [-2.51, 1.94, 12.73], [-4.87, 3.6, 12.73], [4.3, 5.54, 13.6], [-3.69, 2.77, 13.9], [0.78, 7.0, 14.72], [-2.56, 4.08, 14.72], [0.04, 4.08, 15.46], [-2.23, 1.46, 15.46], [-1.09, 2.77, 16.28], [-3.49, 5.54, 16.58], [-2.27, 3.6, 17.44], [0.08, 1.94, 17.44], [0.29, 4.71, 18.47], [3.13, 6.37, 18.47], [-3.69, 2.77, 19.33], [4.3, 5.54, 19.63], [-2.02, 4.23, 20.45], [-0.16, 1.31, 20.45], [2.84, 6.85, 21.19], [-4.62, 4.23, 21.19], [-3.49, 5.54, 22.01], [-1.09, 2.77, 22.31], [0.53, 6.37, 23.18], [-2.31, 4.71, 23.18], [-2.51, 1.94, 24.21], [-4.87, 3.59, 24.2], [4.3, 5.54, 25.06], [-3.69, 2.77, 25.37], [0.74, 6.99, 26.14], [-2.51, 4.08, 26.14], [0.15, 4.06, 26.94], [-2.33, 1.47, 26.94], [-1.09, 2.76, 27.7], [-3.5, 5.52, 28.02], [-2.1, 3.78, 28.82], [-0.09, 1.74, 28.83], [-6.48, 4.48, 48.95], [-0.43, 7.46, 47.17], [-4.22, 3.78, 45.4], [-6.69, 4.56, 41.96], [-0.63, 7.53, 40.17], [-4.4, 3.85, 38.39], [-6.91, 4.61, 35.01], [-0.85, 7.64, 33.18], [-4.63, 4.04, 31.42], [0.62, 2.27, 48.95], [-8.9, 5.24, 47.17], [-7.09, 7.11, 45.4], [0.41, 2.35, 41.96], [-9.1, 5.31, 40.17], [-7.27, 7.17, 38.39], [0.14, 2.43, 35.01], [-9.38, 5.37, 33.32], [-7.58, 7.18, 31.5], [-5.12, 8.92, 48.95], [-4.66, 6.35, 47.17], [-2.85, 8.21, 45.4], [-5.33, 9.0, 41.96], [-4.86, 6.42, 40.17], [-3.03, 8.28, 38.39], [-5.6, 9.06, 35.05], [-5.12, 6.52, 33.29], [-3.33, 8.39, 31.52], [-2.25, 5.59, 48.95], [-1.79, 3.02, 47.17], [0.02, 4.89, 45.4], [-2.46, 5.67, 41.96], [-1.99, 3.1, 40.17], [-0.16, 4.95, 38.39], [-2.64, 5.75, 34.95], [-2.22, 3.19, 33.17], [-0.36, 5.05, 31.43], [1.99, 6.7, 48.95], [2.44, 4.13, 47.17], [4.26, 6.0, 45.4], [1.78, 6.78, 41.96], [2.25, 4.21, 40.17], [4.07, 6.06, 38.39], [1.55, 6.9, 34.96], [1.98, 4.27, 33.28], [3.78, 6.1, 31.47]], "relaxed_positions_A": [[-5.12, 4.47, 7.05], [-1.85, 6.63, 7.05], [-3.28, 8.32, 7.93], [-0.89, 5.55, 8.16], [-7.32, 4.28, 8.95], [0.36, 6.81, 8.96], [-2.32, 6.88, 9.77], [-4.24, 9.75, 9.77], [-8.68, 5.54, 10.52], [-0.68, 8.32, 10.85], [-4.67, 6.36, 11.69], [-7.5, 4.72, 11.7], [-2.11, 7.48, 12.73], [-4.46, 9.14, 12.73], [-0.89, 5.54, 13.6], [-3.28, 8.31, 13.9], [-4.42, 7.0, 14.72], [-2.15, 9.62, 14.72], [-5.15, 4.08, 15.46], [-1.82, 7.0, 15.46], [-0.69, 8.31, 16.28], [-8.68, 5.54, 16.58], [-1.86, 9.14, 17.44], [0.49, 7.48, 17.44], [-4.91, 4.71, 18.47], [-2.07, 6.37, 18.47], [-3.28, 8.31, 19.33], [-0.89, 5.54, 19.63], [-7.22, 4.23, 20.45], [0.24, 6.85, 20.45], [-2.35, 6.85, 21.19], [-4.21, 9.77, 21.19], [-8.68, 5.54, 22.01], [-0.69, 8.31, 22.31], [-4.66, 6.37, 23.18], [-7.5, 4.71, 23.18], [-2.11, 7.48, 24.23], [-4.45, 9.14, 24.23], [-0.89, 5.54, 25.07], [-3.28, 8.31, 25.41], [-4.47, 6.99, 26.16], [-2.09, 9.63, 26.16], [-5.01, 4.04, 26.93], [-1.96, 7.05, 26.99], [-0.68, 8.32, 27.73], [-8.67, 5.56, 28.02], [-1.58, 9.43, 28.85], [0.28, 7.27, 28.86], [-4.71, 10.01, 7.05], [-7.04, 6.63, 7.05], [1.5, 2.78, 7.93], [-6.08, 5.55, 8.16], [3.06, 4.28, 8.95], [-4.84, 6.81, 8.96], [-7.51, 6.88, 9.77], [0.54, 4.21, 9.77], [1.71, 5.54, 10.52], [-5.88, 8.32, 10.85], [0.11, 0.82, 11.69], [2.89, 4.72, 11.7], [-7.3, 7.48, 12.73], [0.33, 3.6, 12.73], [-6.08, 5.54, 13.6], [1.5, 2.77, 13.9], [0.37, 1.46, 14.72], [2.64, 4.08, 14.72], [-4.74, 9.62, 15.46], [-7.01, 7.0, 15.46], [-5.88, 8.31, 16.28], [1.71, 5.54, 16.58], [2.92, 3.6, 17.44], [-4.7, 7.48, 17.44], [-4.5, 10.25, 18.47], [-7.26, 6.37, 18.47], [1.5, 2.77, 19.33], [-6.08, 5.54, 19.63], [3.17, 4.23, 20.45], [-4.95, 6.85, 20.45], [-7.54, 6.85, 21.19], [0.57, 4.23, 21.19], [1.71, 5.54, 22.01], [-5.88, 8.31, 22.31], [0.12, 0.83, 23.18], [2.88, 4.71, 23.18], [-7.31, 7.48, 24.21], [0.33, 3.6, 24.22], [-6.08, 5.54, 25.06], [1.51, 2.77, 25.39], [0.31, 1.46, 26.16], [2.69, 4.09, 26.16], [-4.6, 9.58, 26.99], [-7.15, 7.04, 26.94], [-5.89, 8.3, 27.73], [1.71, 5.54, 28.03], [3.14, 3.82, 28.87], [-4.98, 7.19, 28.86], [0.07, 4.47, 7.05], [3.34, 6.63, 7.05], [-3.69, 2.78, 7.93], [4.3, 5.55, 8.16], [-2.13, 4.28, 8.95], [-0.05, 1.27, 8.96], [2.87, 6.88, 9.77], [-4.65, 4.21, 9.77], [-3.49, 5.54, 10.52], [-1.09, 2.77, 10.85], [0.52, 6.36, 11.69], [-2.31, 4.72, 11.7], [-2.51, 1.94, 12.73], [-4.87, 3.6, 12.73], [4.3, 5.54, 13.6], [-3.69, 2.77, 13.9], [0.78, 7.0, 14.72], [-2.56, 4.08, 14.72], [0.04, 4.08, 15.46], [-2.23, 1.46, 15.46], [-1.09, 2.77, 16.28], [-3.49, 5.54, 16.58], [-2.27, 3.6, 17.44], [0.08, 1.94, 17.44], [0.29, 4.71, 18.47], [3.13, 6.37, 18.47], [-3.69, 2.77, 19.33], [4.3, 5.54, 19.63], [-2.02, 4.23, 20.45], [-0.16, 1.31, 20.45], [2.84, 6.85, 21.19], [-4.62, 4.23, 21.19], [-3.49, 5.54, 22.01], [-1.09, 2.77, 22.31], [0.53, 6.37, 23.18], [-2.31, 4.71, 23.18], [-2.52, 1.94, 24.22], [-4.86, 3.6, 24.21], [4.3, 5.54, 25.07], [-3.69, 2.77, 25.39], [0.72, 7.0, 26.16], [-2.5, 4.08, 26.16], [0.16, 4.07, 26.97], [-2.35, 1.47, 26.97], [-1.09, 2.77, 27.72], [-3.5, 5.52, 28.02], [-2.08, 3.8, 28.85], [-0.1, 1.74, 28.85], [-6.51, 4.49, 48.98], [-0.46, 7.46, 47.2], [-4.24, 3.79, 45.43], [-6.72, 4.57, 41.99], [-0.65, 7.54, 40.2], [-4.42, 3.85, 38.42], [-6.91, 4.61, 35.02], [-0.85, 7.64, 33.17], [-4.64, 4.03, 31.42], [0.6, 2.27, 48.98], [-8.93, 5.25, 47.2], [-7.11, 7.11, 45.43], [0.39, 2.35, 41.99], [-9.12, 5.32, 40.2], [-7.3, 7.18, 38.42], [0.15, 2.43, 35.02], [-9.37, 5.38, 33.31], [-7.58, 7.18, 31.49], [-5.14, 8.92, 48.98], [-4.69, 6.35, 47.2], [-2.88, 8.22, 45.43], [-5.35, 9.0, 41.99], [-4.89, 6.43, 40.2], [-3.06, 8.29, 38.42], [-5.59, 9.05, 35.06], [-5.12, 6.51, 33.26], [-3.33, 8.39, 31.52], [-2.27, 5.6, 48.98], [-1.82, 3.03, 47.2], [-0.01, 4.89, 45.43], [-2.48, 5.68, 41.99], [-2.02, 3.1, 40.2], [-0.19, 4.96, 38.42], [-2.64, 5.75, 34.96], [-2.23, 3.19, 33.16], [-0.36, 5.04, 31.44], [1.96, 6.71, 48.98], [2.41, 4.14, 47.2], [4.23, 6.0, 45.43], [1.75, 6.79, 41.99], [2.22, 4.21, 40.2], [4.05, 6.07, 38.42], [1.56, 6.88, 34.97], [1.99, 4.26, 33.26], [3.78, 6.11, 31.48]], "largest_force_eV_per_A": 0.033}, "run_times": ["structure search with the learned potential PET-MAD and D3 (189 atoms): 233 s on 16 vCPUs (AMD EPYC).", "r²SCAN+rVV10 potentials and edges of a bulk crystal in our DFT code, 2 runs (3 to 12 atoms): 3 to 7 s each on 16 vCPUs (AMD EPYC).", "HSE06 band edges of a bulk crystal in our DFT code, 2 runs (3 to 12 atoms): 5 to 18 s each on 16 vCPUs (AMD EPYC, Intel Xeon).", "r²SCAN+rVV10 relaxation of a slab in our DFT code, 3 runs (45 to 189 atoms): 43 to 676 s each on 16 vCPUs (AMD EPYC, Intel Xeon).", "r²SCAN+rVV10 single point of a slab in our DFT code, 3 runs (45 to 189 atoms): 42 to 415 s each on 16 vCPUs (AMD EPYC, Intel Xeon)."]}